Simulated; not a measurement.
{"series": "Ar in elemental metals, at vacancies", "what_changes": "the host", "about": "These values are gathered from the members' own records, and the series may have further members that aren't given here. A pair of members is compared in the methods that have both. The methods disagree on it if two put it in opposite orders, each by more than any stated margin, and it's otherwise too close to tell if one is within that margin. Signs are counted likewise. A percentage is null where the mean size is within the margin. Agreement between methods doesn't show that they're right.", "quantities": [{"quantity": "the static solution energy from the guest's element, with the removed atom going to its own pure element, in eV", "methods_and_checks": [{"for": ["Al", "Ti", "Cu", "Mo", "Ru", "Rh", "Pd", "Ta", "W", "β-W", "Ir", "Pt"], "about": "The guest's element is taken as Ar gas. Calculated in VASP, in an ideal crystal, at r²SCAN's structures, which began from learned potentials' searches. The other methods are single points. We found no sound measurement for this sort of guest and host, so these values are unchecked."}, {"for": ["Co", "fcc Co", "Ni"], "about": "The guest's element is taken as Ar gas. Calculated in VASP, in an ideal crystal, at RPBE's structures, which began from learned potentials' searches. The other methods are single points. We found no sound measurement for this sort of guest and host, so these values are unchecked."}], "members": [{"member": "Al", "note": "Its own record lists a doubt.", "r²SCAN": 5.42, "r²SCAN+rVV10": 5.27, "PBEsol": 4.65, "RPBE": 5.17}, {"member": "Ti", "r²SCAN": 5.89, "r²SCAN+rVV10": 5.79, "PBEsol": 5.48, "RPBE": 5.9}, {"member": "Co", "note": "Its own record lists a doubt.", "RPBE": 7.96, "r²SCAN": 7.97, "PBEsol": 7.75}, {"member": "fcc Co", "note": "Its own record lists a doubt.", "RPBE": 7.77, "r²SCAN": 8.14, "PBEsol": 7.47}, {"member": "Ni", "note": "Its own record lists a doubt.", "RPBE": 7.23, "r²SCAN": 7.48, "PBEsol": 7.02}, {"member": "Cu", "note": "Its own record lists a doubt.", "r²SCAN": 6.02, "r²SCAN+rVV10": 6.03, "PBEsol": 5.88, "RPBE": 5.82}, {"member": "Mo", "r²SCAN": 8.48, "r²SCAN+rVV10": 8.35, "PBEsol": 7.76, "RPBE": 8.41}, {"member": "Ru", "note": "Its own record lists a doubt.", "r²SCAN": 8.88, "r²SCAN+rVV10": 8.8, "PBEsol": 8.63, "RPBE": 8.92}, {"member": "Rh", "note": "Its own record lists a doubt.", "r²SCAN": 7.06, "r²SCAN+rVV10": 7.06, "PBEsol": 7.24, "RPBE": 7.25}, {"member": "Pd", "note": "Its own record lists a doubt.", "r²SCAN": 4.6, "r²SCAN+rVV10": 4.55, "PBEsol": 4.85, "RPBE": 4.77}, {"member": "Ta", "r²SCAN": 7.28, "r²SCAN+rVV10": 7.17, "PBEsol": 7.08, "RPBE": 7.52}, {"member": "W", "note": "Its own record lists a doubt.", "r²SCAN": 10.04, "r²SCAN+rVV10": 9.91, "PBEsol": 8.94, "RPBE": 9.79}, {"member": "β-W", "note": "W has 2 kinds of site, and its lowest vacancy found is on the Wyckoff site 6c with or without the guest.", "r²SCAN": 10.56, "r²SCAN+rVV10": 10.43, "PBEsol": 9.81, "RPBE": 10.47}, {"member": "Ir", "note": "Its own record lists a doubt.", "r²SCAN": 8.53, "r²SCAN+rVV10": 8.46, "PBEsol": 8.23, "RPBE": 8.49}, {"member": "Pt", "note": "Its own record lists a doubt.", "r²SCAN": 5.76, "r²SCAN+rVV10": 5.69, "PBEsol": 5.76, "RPBE": 5.96}], "agreement": {"margin": 0.03, "all methods": {"on_each_member's_sign": {"agree": 15, "disagree": 0}, "on_each_pair's_order": {"agree": 96, "disagree": 8, "too_close_to_tell": 1}}, "PBEsol against r²SCAN": {"on_each_member's_sign": {"agree": 15, "disagree": 0}, "on_each_pair's_order": {"agree": 98, "disagree": 6, "too_close_to_tell": 1}, "mean_difference": -0.371, "mean_absolute_difference_as_percent_of_the_mean_size": 5.7, "mean_absolute_difference_in_changes_between_members_as_percent_of_their_mean_size": 22.0}, "RPBE against r²SCAN": {"on_each_member's_sign": {"agree": 15, "disagree": 0}, "on_each_pair's_order": {"agree": 99, "disagree": 5, "too_close_to_tell": 1}, "mean_difference": -0.0453, "mean_absolute_difference_as_percent_of_the_mean_size": 2.1, "mean_absolute_difference_in_changes_between_members_as_percent_of_their_mean_size": 11.2}, "r²SCAN+rVV10 against r²SCAN": {"on_each_member's_sign": {"agree": 12, "disagree": 0}, "on_each_pair's_order": {"agree": 66, "disagree": 0}, "mean_difference": -0.0842, "mean_absolute_difference_as_percent_of_the_mean_size": 1.2, "mean_absolute_difference_in_changes_between_members_as_percent_of_their_mean_size": 2.6}}}, {"quantity": "the static binding energy of an interstitial guest to the vacancy, positive where they attract, in eV", "methods_and_checks": [{"for": ["Al", "Ti", "Cu", "Mo", "Ru", "Rh", "Pd", "Ta", "W", "β-W", "Ir", "Pt"], "about": "Calculated in VASP, in an ideal crystal, at r²SCAN's structures, which began from learned potentials' searches. The other methods are single points. We found no sound measurement for this sort of guest and host, so these values are unchecked."}, {"for": ["Co", "fcc Co", "Ni"], "about": "Calculated in VASP, in an ideal crystal, at RPBE's structures, which began from learned potentials' searches. The other methods are single points. We found no sound measurement for this sort of guest and host, so these values are unchecked."}], "members": [{"member": "Al", "note": "Its own record lists a doubt.", "r²SCAN": 3.76, "r²SCAN+rVV10": 3.85, "PBEsol": 3.36, "RPBE": 3.03}, {"member": "Ti", "r²SCAN": 2.56, "r²SCAN+rVV10": 2.59, "PBEsol": 2.43, "RPBE": 2.78}, {"member": "Co", "note": "Its own record lists a doubt.", "RPBE": 5.12, "r²SCAN": 4.91, "PBEsol": 5.78}, {"member": "fcc Co", "note": "Its own record lists a doubt.", "RPBE": 4.69, "r²SCAN": 5.01, "PBEsol": 5.23}, {"member": "Ni", "note": "Its own record lists a doubt.", "RPBE": 5.05, "r²SCAN": 5.4, "PBEsol": 5.53}, {"member": "Cu", "note": "Its own record lists a doubt.", "r²SCAN": 4.31, "r²SCAN+rVV10": 4.6, "PBEsol": 4.53, "RPBE": 3.6}, {"member": "Mo", "r²SCAN": 7.48, "r²SCAN+rVV10": 7.67, "PBEsol": 7.41, "RPBE": 7.23}, {"member": "Ru", "note": "Its own record lists a doubt.", "r²SCAN": 8.01, "r²SCAN+rVV10": 8.23, "PBEsol": 8.18, "RPBE": 7.76}, {"member": "Rh", "note": "Its own record lists a doubt.", "r²SCAN": 7.17, "r²SCAN+rVV10": 7.42, "PBEsol": 7.38, "RPBE": 6.78}, {"member": "Pd", "note": "Its own record lists a doubt.", "r²SCAN": 4.96, "r²SCAN+rVV10": 5.31, "PBEsol": 5.67, "RPBE": 4.45}, {"member": "Ta", "r²SCAN": 4.41, "r²SCAN+rVV10": 4.48, "PBEsol": 4.58, "RPBE": 4.52}, {"member": "W", "note": "Its own record lists a doubt.", "r²SCAN": 8.94, "r²SCAN+rVV10": 9.13, "PBEsol": 8.94, "RPBE": 8.67}, {"member": "β-W", "note": "W has 2 kinds of site, and its lowest vacancy found is on the Wyckoff site 6c with or without the guest.", "r²SCAN": 7.05, "r²SCAN+rVV10": 7.16, "PBEsol": 6.84, "RPBE": 6.85}, {"member": "Ir", "note": "Its own record lists a doubt.", "r²SCAN": 8.81, "r²SCAN+rVV10": 9.04, "PBEsol": 9.1, "RPBE": 8.54}, {"member": "Pt", "note": "Its own record lists a doubt.", "r²SCAN": 5.34, "r²SCAN+rVV10": 5.77, "PBEsol": 6.24, "RPBE": 4.84}], "agreement": {"margin": 0.03, "all methods": {"on_each_member's_sign": {"agree": 15, "disagree": 0}, "on_each_pair's_order": {"agree": 93, "disagree": 11, "too_close_to_tell": 1}}, "PBEsol against r²SCAN": {"on_each_member's_sign": {"agree": 15, "disagree": 0}, "on_each_pair's_order": {"agree": 97, "disagree": 7, "too_close_to_tell": 1}, "mean_difference": 0.205, "mean_absolute_difference_as_percent_of_the_mean_size": 5.3, "mean_absolute_difference_in_changes_between_members_as_percent_of_their_mean_size": 18.9}, "RPBE against r²SCAN": {"on_each_member's_sign": {"agree": 15, "disagree": 0}, "on_each_pair's_order": {"agree": 99, "disagree": 6}, "mean_difference": -0.281, "mean_absolute_difference_as_percent_of_the_mean_size": 6.0, "mean_absolute_difference_in_changes_between_members_as_percent_of_their_mean_size": 14.6}, "r²SCAN+rVV10 against r²SCAN": {"on_each_member's_sign": {"agree": 12, "disagree": 0}, "on_each_pair's_order": {"agree": 65, "disagree": 1}, "mean_difference": 0.204, "mean_absolute_difference_as_percent_of_the_mean_size": 3.4, "mean_absolute_difference_in_changes_between_members_as_percent_of_their_mean_size": 5.6}}}]}